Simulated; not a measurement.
{"material": "P-1 Te₃SeO₈(001) on P2₁3 RuSi(110)", "family": "junctions of semiconductors and insulators", "design": {"substrate": "RuSi", "film": "Te3SeO8", "fit": 1}, "method": "One abrupt interface between two stoichiometric slabs in vacuum, at 0 K, with the film strained to the substrate. Indices are on the axes of each space group's standard setting. Each crystal was relaxed beforehand in r²SCAN+rVV10 in VASP. The learned potential PET-MAD ranked its faces and endings, and with D3 chose the arrangement, and but for magnetic metals and some other magnets set the film's thinning and inner displacements and each slab's far face, which DFT holds as they are. r²SCAN+rVV10 in our DFT code (PAW, 480 eV, dipole correction) relaxed up to 6 Å on each side of the interface, and the same atoms of each slab alone, for up to three pairs of endings. The values are those of the pair with the highest work of separation less the cost of its two cuts, which is the potential's less what the bare slabs gain in DFT. Band edges are those of the unstrained bulk crystals in HSE06, plus any spin–orbit shift from r²SCAN in VASP, lined up by the atoms' potentials in each slab's middle, and followed to the interface along any field there.", "check_against_measurements": {"summary": "The valence offsets were compared with published measurements on 103 pairs, whatever face was measured, and the conduction offsets on 40, many of them derived from measured gaps. They were 0.91 and 0.93 eV off (root mean square). Half of the valence offsets were within 0.38 eV, but 19 missed by over 1 eV, and the worst by 3.9 eV. Sorted afterwards, those with a face that is said to be made neutral by a partly filled plane, or with a warning of a field, did no better than predicting no change, and those with a gap of over 6 eV were about 1.2 eV off. The work and the dipole are unchecked. About a fifth of the library was added after this comparison: most of its magnets, ordered alloys and semimetals, every crystal of over 24 atoms, and those with Pr, Nd or a noble gas.", "properties": {"valence offset": {"bar": "missed, with a mean error in a change of 0.92 eV, against a bar of 0.35 and 1.76 for predicting no change", "least_change_taken_as_resolved": "0.95 eV"}, "conduction offset": {"bar": "missed, with a mean error in a change of 0.70 eV, against a bar of 0.35 and 1.42 for predicting no change", "least_change_taken_as_resolved": "0.95 eV"}}}, "warnings": ["Nothing tests how far the two crystals would react in time, or whether this interface could be grown. Other faces, endings or oxygen contents can give very different values."], "caution": "Some of these results are doubtful; see the notes after them.", "substrate": {"formula": "RuSi", "space_group": "P2_13", "lattice_lengths_A": [4.701, 4.701, 4.701], "face": "(110)", "cells_in_the_ending": 1, "outer_planes_before_relaxing": "Si, RuSi at 0.6 Å, Ru₂ at 1.4 Å, RuSi at 2.2 Å", "on_the_relaxed_bare_face": "each element's outermost atom lies at a depth of 0.0 Å for Si and 0.5 Å for Ru", "hse06_gap_eV": 0.7, "r2scan_rvv10_gap_without_spin_orbit_coupling_eV": 0.3, "spin_orbit_coupling_included": true, "bare_ionisation_energy_eV": 5.49, "bare_electron_affinity_eV": 4.8}, "film": {"formula": "Te3SeO8", "space_group": "P-1", "lattice_lengths_A": [4.82, 6.884, 11.48], "face": "(001)", "cells_in_the_ending": 1, "outer_planes_before_relaxing": "SeO, O at 0.8 Å, TeO₂ at 1.5 Å, TeO₂ at 2.8 Å", "on_the_relaxed_bare_face": "each element's outermost atom lies at a depth of 0.0 Å for O, 0.2 Å for Se and 1.3 Å for Te", "note": "The lattice lengths are the unstrained crystal's, and the bare levels the strained film's.", "hse06_gap_eV": 3.92, "r2scan_rvv10_gap_without_spin_orbit_coupling_eV": 3.23, "spin_orbit_coupling_included": true, "bare_ionisation_energy_eV": 6.8, "bare_electron_affinity_eV": 2.89}, "fit": "2 cells of Te₃SeO₈(001) on 2 of RuSi(110), with [100] along [001], in 62.5 Å² and 208 atoms; the film is strained by +2.9% and −2.5% in the plane and +0.1% along its normal", "values": {"valence_offset_eV": -2.02, "conduction_offset_eV": 1.2, "work_of_separation_J_per_m2": 1.73, "shortest_distance_across_A": 1.64, "interface_dipole_eV": -0.71, "alignment": "straddling (type I), with the lower conduction edge in RuSi and the higher valence edge in RuSi"}, "standard_errors": {}, "definitions": {"valence_offset_eV": "The film's valence edge less the substrate's.", "conduction_offset_eV": "The film's conduction edge less the substrate's.", "work_of_separation_J_per_m2": "The energy to part the interface into two relaxed slabs, with the film still strained.", "shortest_distance_across_A": "The shortest distance between an atom of the substrate and one of the film.", "interface_dipole_eV": "How far joining raises the film's levels against the substrate's, from where a common vacuum level puts them."}, "search": ["the learned potential PET-MAD, with D3's dispersion, relaxed 32 placings, and has a work of separation of 1.84 J/m² for this one", "RuSi ends, before relaxing and in one cell of its face, in Si, RuSi at 0.6 Å, Ru₂ at 1.4 Å, RuSi at 2.2 Å", "Te₃SeO₈ ends, before relaxing and in one cell of its face, in SeO, O at 0.8 Å, TeO₂ at 1.5 Å, TeO₂ at 2.8 Å"], "other_endings": [], "bonding": "shortest distance across 1.64 Å (O–Si, the film's atom first); contacts within 1.17 times their covalent radii and 0.7 Å of both atoms' shortest: O–Si 6.4 per nm² at 1.64–1.73 Å, O–Ru 4.8 per nm² at 2.04–2.30 Å, Se–Si 1.6 per nm² at 2.35 Å, Se–Ru 3.2 per nm² at 2.49–2.58 Å", "structure": {"cell_A": [[4.701, 0.0, 0.0], [0.0, 13.297, 0.0], [0.0, 0.0, 57.6]], "symbols": "Si Ru Si Ru Ru Ru Si Si Si Ru Si Ru Ru Ru Si Si Si Ru Si Ru Ru Ru Si Si Si Ru Si Ru Ru Ru Si Si Si Ru Si Ru Ru Ru Si Si Si Ru Si Ru Ru Ru Si Si Si Ru Si Ru Ru Ru Si Si Si Ru Si Ru Ru Ru Si Si Si Ru Si Ru Ru Ru Si Si Si Ru Si Ru Ru Ru Si Si Si Ru Si Ru Ru Ru Si Si Si Ru Si Ru Ru Ru Si Si Si Ru Si Ru Ru Ru Si Si Si Ru Si Ru Ru Ru Si Si O Se O Te O O Te O O Te O O O O Te O O Te O O Te O Se O O Se O Te O O Te O O Te O O O O Te O O Te O O Te O Se O O Se O Te O O Te O O Te O O O O Te O O Te O O Te O Se O O Se O Te O O Te O O Te O O O O Te O O Te O O Te O Se O", "substrate_atoms": 112, "positions_from_the_learned_potential_A": [[2.84, 3.23, 6.55], [0.52, 2.63, 7.07], [1.89, 0.64, 7.22], [4.22, 6.75, 7.82], [1.9, 5.0, 7.94], [2.92, 2.42, 8.76], [4.32, 4.45, 8.49], [0.44, 1.73, 9.29], [2.79, 6.61, 9.74], [0.54, 5.86, 10.33], [1.96, 3.95, 10.33], [4.15, 3.34, 11.14], [1.8, 1.66, 11.22], [2.92, 5.78, 11.99], [4.29, 1.08, 11.99], [0.41, 4.99, 12.57], [2.76, 3.32, 13.07], [0.56, 2.53, 13.65], [1.94, 0.58, 13.65], [4.14, 0.0, 14.45], [1.79, 4.99, 14.52], [2.92, 2.46, 15.31], [4.29, 4.4, 15.31], [0.41, 1.66, 15.9], [2.76, 0.0, 16.39], [0.56, 5.85, 16.98], [1.94, 3.91, 16.98], [4.14, 3.32, 17.78], [1.79, 1.66, 17.84], [2.92, 5.78, 18.64], [4.29, 1.08, 18.64], [0.41, 4.99, 19.22], [2.76, 3.32, 19.72], [0.56, 2.53, 20.3], [1.94, 0.58, 20.3], [4.14, 0.0, 21.1], [1.79, 4.99, 21.16], [2.92, 2.46, 21.96], [4.29, 4.4, 21.96], [0.41, 1.66, 22.55], [2.76, 0.0, 23.04], [0.56, 5.85, 23.63], [1.94, 3.91, 23.63], [4.16, 3.31, 24.43], [1.79, 1.66, 24.52], [2.86, 5.71, 25.24], [4.3, 1.08, 25.33], [0.44, 5.01, 25.88], [2.68, 3.31, 26.28], [0.51, 2.5, 27.05], [1.92, 0.55, 27.06], [4.14, 0.0, 27.89], [1.83, 4.98, 27.84], [2.88, 2.42, 28.46], [4.17, 4.42, 28.41], [0.27, 1.6, 29.52], [2.84, 9.88, 6.55], [0.52, 9.28, 7.07], [1.89, 7.29, 7.22], [4.22, 0.1, 7.82], [1.9, 11.65, 7.94], [2.92, 9.07, 8.76], [4.32, 11.1, 8.49], [0.44, 8.38, 9.29], [2.79, 13.26, 9.74], [0.54, 12.5, 10.33], [1.96, 10.6, 10.33], [4.15, 9.98, 11.14], [1.8, 8.31, 11.22], [2.92, 12.43, 11.99], [4.29, 7.73, 11.99], [0.41, 11.63, 12.57], [2.76, 9.97, 13.07], [0.56, 9.17, 13.65], [1.94, 7.23, 13.65], [4.14, 6.65, 14.45], [1.79, 11.63, 14.52], [2.92, 9.11, 15.31], [4.29, 11.05, 15.31], [0.41, 8.31, 15.9], [2.76, 6.65, 16.39], [0.56, 12.5, 16.98], [1.94, 10.56, 16.98], [4.14, 9.97, 17.78], [1.79, 8.31, 17.84], [2.92, 12.43, 18.64], [4.29, 7.73, 18.64], [0.41, 11.63, 19.22], [2.76, 9.97, 19.72], [0.56, 9.17, 20.3], [1.94, 7.23, 20.3], [4.14, 6.65, 21.1], [1.79, 11.63, 21.16], [2.92, 9.11, 21.96], [4.29, 11.05, 21.96], [0.41, 8.31, 22.55], [2.76, 6.65, 23.04], [0.56, 12.5, 23.63], [1.94, 10.56, 23.63], [4.15, 9.98, 24.37], [1.8, 8.3, 24.47], [2.93, 12.44, 25.33], [4.28, 7.67, 25.24], [0.46, 11.67, 25.88], [2.75, 9.99, 26.27], [0.55, 9.21, 26.82], [1.94, 7.22, 26.95], [4.21, 6.66, 27.52], [1.82, 11.57, 27.86], [2.89, 9.04, 28.41], [4.27, 10.92, 28.33], [0.27, 8.3, 28.99], [2.78, 12.92, 51.05], [1.53, 11.79, 50.8], [2.37, 10.4, 50.23], [1.39, 7.68, 49.69], [4.47, 8.68, 49.65], [0.77, 12.36, 49.41], [3.57, 10.06, 48.42], [3.26, 13.14, 48.25], [2.25, 8.71, 48.15], [1.72, 12.9, 47.05], [2.19, 11.04, 47.04], [4.36, 9.12, 46.8], [2.84, 0.14, 45.6], [0.36, 11.53, 45.4], [0.82, 9.65, 45.38], [0.21, 0.6, 44.26], [4.01, 9.45, 44.17], [3.68, 12.44, 44.02], [1.79, 10.29, 43.06], [2.69, 0.5, 42.79], [3.49, 8.23, 42.76], [0.13, 12.18, 42.2], [1.05, 10.82, 41.63], [4.49, 9.69, 41.39], [2.54, 7.95, 39.86], [3.64, 0.18, 39.62], [4.54, 12.11, 39.03], [3.54, 9.41, 38.47], [1.98, 10.48, 38.44], [0.55, 7.36, 38.19], [1.0, 11.85, 37.23], [3.02, 8.18, 37.07], [4.46, 10.39, 36.98], [1.5, 7.99, 35.87], [4.31, 12.75, 35.85], [1.83, 10.84, 35.64], [2.87, 8.45, 34.48], [2.02, 0.01, 34.76], [2.94, 11.6, 34.22], [0.56, 8.54, 32.76], [1.24, 11.26, 33.18], [3.54, 7.72, 32.83], [3.13, 12.99, 32.65], [2.97, 9.58, 32.01], [1.19, 10.14, 31.56], [1.52, 8.63, 30.0], [3.76, 12.34, 30.13], [2.02, 11.76, 30.08], [0.43, 6.27, 51.05], [3.88, 5.14, 50.8], [0.02, 3.75, 50.23], [3.74, 1.03, 49.69], [2.12, 2.03, 49.65], [3.12, 5.71, 49.41], [1.22, 3.42, 48.42], [0.91, 6.49, 48.25], [4.6, 2.06, 48.15], [4.07, 6.25, 47.05], [4.54, 4.39, 47.04], [2.01, 2.47, 46.8], [0.49, 6.79, 45.6], [2.72, 4.88, 45.4], [3.17, 3.0, 45.38], [2.56, 7.25, 44.26], [1.66, 2.8, 44.17], [1.33, 5.79, 44.02], [4.14, 3.64, 43.06], [0.34, 7.14, 42.79], [1.14, 1.58, 42.76], [2.48, 5.53, 42.2], [3.4, 4.17, 41.63], [2.14, 3.04, 41.39], [0.19, 1.3, 39.86], [1.29, 6.82, 39.62], [2.19, 5.46, 39.03], [1.19, 2.76, 38.47], [4.33, 3.83, 38.44], [2.9, 0.71, 38.19], [3.35, 5.2, 37.23], [0.67, 1.54, 37.07], [2.11, 3.74, 36.98], [3.85, 1.34, 35.87], [1.96, 6.1, 35.85], [4.18, 4.19, 35.64], [0.18, 1.79, 34.32], [4.67, 6.5, 34.14], [0.56, 4.65, 34.15], [2.29, 2.33, 32.96], [3.95, 4.29, 32.81], [1.36, 0.64, 32.98], [1.81, 5.2, 31.66], [4.5, 2.0, 31.11], [3.03, 3.29, 31.39], [1.84, 1.45, 29.95], [1.17, 5.78, 30.13], [4.39, 4.65, 30.11]], "relaxed_positions_A": [[2.84, 3.23, 6.55], [0.52, 2.63, 7.07], [1.89, 0.64, 7.22], [4.22, 6.75, 7.82], [1.9, 5.0, 7.94], [2.92, 2.42, 8.76], [4.32, 4.45, 8.49], [0.44, 1.73, 9.29], [2.79, 6.61, 9.74], [0.54, 5.86, 10.33], [1.96, 3.95, 10.33], [4.15, 3.34, 11.14], [1.8, 1.66, 11.22], [2.92, 5.78, 11.99], [4.29, 1.08, 11.99], [0.41, 4.99, 12.57], [2.76, 3.32, 13.07], [0.56, 2.53, 13.65], [1.94, 0.58, 13.65], [4.14, 0.0, 14.45], [1.79, 4.99, 14.52], [2.92, 2.46, 15.31], [4.29, 4.4, 15.31], [0.41, 1.66, 15.9], [2.76, 0.0, 16.39], [0.56, 5.85, 16.98], [1.94, 3.91, 16.98], [4.14, 3.32, 17.78], [1.79, 1.66, 17.84], [2.92, 5.78, 18.64], [4.29, 1.08, 18.64], [0.41, 4.99, 19.22], [2.76, 3.32, 19.72], [0.56, 2.53, 20.3], [1.94, 0.58, 20.3], [4.14, 0.0, 21.1], [1.79, 4.99, 21.16], [2.92, 2.46, 21.96], [4.29, 4.4, 21.96], [0.41, 1.66, 22.55], [2.76, 0.0, 23.04], [0.56, 5.85, 23.63], [1.94, 3.91, 23.63], [4.15, 3.33, 24.42], [1.79, 1.66, 24.5], [2.89, 5.74, 25.25], [4.3, 1.07, 25.32], [0.44, 5.03, 25.9], [2.69, 3.31, 26.27], [0.5, 2.53, 26.98], [1.92, 0.59, 27.08], [4.16, 0.05, 27.86], [1.91, 4.99, 27.84], [2.9, 2.51, 28.49], [4.28, 4.43, 28.51], [0.19, 1.64, 29.57], [2.84, 9.88, 6.55], [0.52, 9.28, 7.07], [1.89, 7.29, 7.22], [4.22, 0.1, 7.82], [1.9, 11.65, 7.94], [2.92, 9.07, 8.76], [4.32, 11.1, 8.49], [0.44, 8.38, 9.29], [2.79, 13.26, 9.74], [0.54, 12.5, 10.33], [1.96, 10.6, 10.33], [4.15, 9.98, 11.14], [1.8, 8.31, 11.22], [2.92, 12.43, 11.99], [4.29, 7.73, 11.99], [0.41, 11.63, 12.57], [2.76, 9.97, 13.07], [0.56, 9.17, 13.65], [1.94, 7.23, 13.65], [4.14, 6.65, 14.45], [1.79, 11.63, 14.52], [2.92, 9.11, 15.31], [4.29, 11.05, 15.31], [0.41, 8.31, 15.9], [2.76, 6.65, 16.39], [0.56, 12.5, 16.98], [1.94, 10.56, 16.98], [4.14, 9.97, 17.78], [1.79, 8.31, 17.84], [2.92, 12.43, 18.64], [4.29, 7.73, 18.64], [0.41, 11.63, 19.22], [2.76, 9.97, 19.72], [0.56, 9.17, 20.3], [1.94, 7.23, 20.3], [4.14, 6.65, 21.1], [1.79, 11.63, 21.16], [2.92, 9.11, 21.96], [4.29, 11.05, 21.96], [0.41, 8.31, 22.55], [2.76, 6.65, 23.04], [0.56, 12.5, 23.63], [1.94, 10.56, 23.63], [4.14, 10.0, 24.38], [1.8, 8.3, 24.46], [2.92, 12.45, 25.31], [4.31, 7.68, 25.25], [0.44, 11.67, 25.91], [2.76, 10.0, 26.3], [0.57, 9.19, 26.82], [1.97, 7.25, 26.98], [4.25, 6.64, 27.58], [1.85, 11.62, 27.87], [2.95, 9.08, 28.43], [4.31, 10.95, 28.37], [0.3, 8.33, 29.02], [2.83, 12.96, 51.08], [1.57, 11.82, 50.82], [2.41, 10.43, 50.26], [1.43, 7.72, 49.72], [4.51, 8.71, 49.68], [0.81, 12.39, 49.43], [3.62, 10.1, 48.45], [3.3, 13.17, 48.28], [2.29, 8.75, 48.17], [1.76, 12.93, 47.08], [2.23, 11.08, 47.07], [4.4, 9.15, 46.82], [2.88, 0.17, 45.62], [0.41, 11.57, 45.43], [0.86, 9.68, 45.41], [0.25, 0.63, 44.29], [4.05, 9.49, 44.19], [3.72, 12.47, 44.04], [1.84, 10.32, 43.08], [2.73, 0.53, 42.82], [3.54, 8.26, 42.79], [0.18, 12.21, 42.23], [1.09, 10.85, 41.65], [4.53, 9.72, 41.41], [2.59, 7.99, 39.89], [3.68, 0.21, 39.64], [4.58, 12.14, 39.06], [3.58, 9.44, 38.5], [2.02, 10.51, 38.47], [0.59, 7.39, 38.21], [1.04, 11.88, 37.25], [3.06, 8.22, 37.1], [4.51, 10.42, 37.0], [1.54, 8.02, 35.89], [4.35, 12.79, 35.87], [1.87, 10.88, 35.67], [2.88, 8.48, 34.5], [2.07, 0.03, 34.81], [2.99, 11.63, 34.25], [0.57, 8.62, 32.82], [1.31, 11.31, 33.19], [3.58, 7.79, 32.86], [3.2, 13.03, 32.73], [3.0, 9.62, 32.05], [1.23, 10.2, 31.57], [1.54, 8.67, 30.05], [3.81, 12.41, 30.14], [2.07, 11.77, 30.15], [0.48, 6.31, 51.08], [3.92, 5.17, 50.82], [0.06, 3.78, 50.26], [3.78, 1.07, 49.72], [2.16, 2.06, 49.68], [3.16, 5.75, 49.43], [1.27, 3.45, 48.45], [0.95, 6.52, 48.28], [4.64, 2.1, 48.17], [4.11, 6.28, 47.08], [4.58, 4.43, 47.07], [2.05, 2.51, 46.82], [0.53, 6.82, 45.62], [2.76, 4.92, 45.43], [3.21, 3.03, 45.41], [2.6, 7.28, 44.29], [1.7, 2.84, 44.19], [1.37, 5.82, 44.04], [4.19, 3.68, 43.08], [0.38, 7.18, 42.82], [1.18, 1.61, 42.79], [2.53, 5.56, 42.23], [3.44, 4.2, 41.65], [2.18, 3.07, 41.41], [0.23, 1.34, 39.89], [1.33, 6.86, 39.64], [2.23, 5.49, 39.06], [1.23, 2.79, 38.5], [4.37, 3.86, 38.47], [2.94, 0.74, 38.21], [3.39, 5.23, 37.25], [0.71, 1.57, 37.1], [2.15, 3.77, 37.0], [3.89, 1.38, 35.89], [2.0, 6.14, 35.87], [4.22, 4.23, 35.67], [0.22, 1.8, 34.36], [4.7, 6.55, 34.19], [0.6, 4.73, 34.19], [2.31, 2.37, 33.01], [3.98, 4.3, 32.9], [1.43, 0.66, 33.04], [1.83, 5.26, 31.76], [4.47, 1.98, 31.21], [3.08, 3.33, 31.48], [1.79, 1.6, 29.94], [1.26, 5.82, 30.19], [4.48, 4.71, 30.2]], "largest_force_eV_per_A": 0.033}, "notes_on_the_results": {"warnings": ["Alone, the slab of RuSi has states deep in its gap, as a face that isn't fully reconstructed does. Its bare levels, the dipole and the work may therefore be far from a real surface's, and so may the line-up where the crystals hardly bond.", "The joined cell has next to no gap in r²SCAN, so the offsets depend on how the states there are filled.", "The joined cell has rearranged, moving an atom of O in Te₃SeO₈ by 2.3 Å, and another search could end elsewhere.", "The crystals have begun to react or mix, and the values include that. These atoms have lost at least half of their shortest bonds to their own crystal, and are bonded to the other: 2 O of Te₃SeO₈ (from Se to Si), 1 Se of Te₃SeO₈ (from O to Si) and 1 O of Te₃SeO₈ (from Te to Si)."]}, "run_times": ["structure search with the learned potential PET-MAD and D3 (208 atoms): 779 s on 16 vCPUs (AMD EPYC).", "r²SCAN+rVV10 potentials and edges of a bulk crystal in our DFT code, 2 runs (8 to 24 atoms): 6 to 10 s each on 16 vCPUs (AMD EPYC).", "HSE06 band edges of a bulk crystal in our DFT code, 2 runs (8 to 24 atoms): 9 to 25 s each on 16 vCPUs (AMD EPYC).", "r²SCAN+rVV10 relaxation of a slab in our DFT code, 3 runs (96 to 208 atoms): 99 to 2,372 s each on 16 vCPUs (Intel Xeon).", "r²SCAN+rVV10 single point of a slab in our DFT code, 3 runs (96 to 208 atoms): 86 to 382 s each on 16 vCPUs (Intel Xeon)."]}